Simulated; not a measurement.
{"material": "P2₁/m MoTe₂(001) on F-43m BP(110)", "family": "metals on semiconductors and insulators", "design": {"substrate": "BP", "film": "MoTe2 P2_1/m", "fit": 1}, "method": "One abrupt interface between two stoichiometric slabs in vacuum, at 0 K, with the film strained to the substrate. Indices are on the axes of each space group's standard setting. Each crystal was relaxed beforehand in r²SCAN+rVV10 in VASP. The learned potential PET-MAD ranked its faces and endings, and with D3 chose the arrangement, and but for magnetic metals and some other magnets set the film's thinning and inner displacements and each slab's far face, which DFT holds as they are. r²SCAN+rVV10 in our DFT code (PAW, 480 eV, dipole correction) relaxed up to 6 Å on each side of the interface, and the same atoms of each slab alone, for up to three pairs of endings. The values are those of the pair with the highest work of separation less the cost of its two cuts, which is the potential's less what the bare slabs gain in DFT. Band edges are those of the unstrained bulk crystals in HSE06, plus any spin–orbit shift from r²SCAN in VASP, lined up by the atoms' potentials in each slab's middle, and followed to the interface along any field there.", "check_against_measurements": {"summary": "The barriers were compared with published measurements on 249 pairs, whatever face was measured and with a pair's two barriers related by its measured gap, and were 0.45 eV off for electrons and 0.53 for holes (root mean square), with the largest misses on wide gaps. Their differences between two substrates under one metal beat predicting none, though for electrons only narrowly without the gaps of over 5 eV, but those between two metals on one substrate didn't: they were 0.44 eV off against 0.38, though 70% of those measured at 0.2 eV or more had the right sign. The works were compared with those of 62 pairs, mostly from liquid drops on ceramics or glass and then raised by 28% (the median by which the solid metals' calculated surface energies exceed their liquids' measured surface tensions), and were 0.76 J/m² too high on average, most of all on nitrides, SiC and diamond, and their differences were worse than predicting none (1.04 against 0.54 J/m²). The dipole is unchecked. Where two metals' barriers were calculated to differ by 0.65 eV or more, the measured difference was typically a third of that, so a ranking of metals is the calculation's, and may not hold in real contacts. The 25 electron barriers that were calculated at 0.6 eV or less, with 1.5 eV or more for holes, were 0.5 eV too low on average. About a fifth of the library was added after this comparison: most of its magnets, ordered alloys and semimetals, every crystal of over 24 atoms, and those with Pr, Nd or a noble gas. Eleven electron barriers with those metals, seven of them Cr's, were then 0.77 eV off, or 0.43 without Cr on BN, which was 2.2 eV too low. Three more were stopped unfinished.", "properties": {"electron barrier": {"bar": "missed, with an error in a change of substrate of 0.63 eV, against a bar of 0.40 and 1.31 for predicting no change", "least_change_taken_as_resolved": "0.65 eV"}, "hole barrier": {"bar": "missed, with an error in a change of substrate of 0.80 eV, against a bar of 0.40 and 1.71 for predicting no change", "least_change_taken_as_resolved": "0.8 eV"}}, "failed": {"a barrier's change between two metals on one substrate": "an error of 0.44 eV, against a bar of 0.40 and 0.38 for predicting no change", "work of separation": "an error in a change of 1.04 J/m², against a bar of 0.45 and 0.54 for predicting no change"}}, "known_limit": "Against measurements of liquid metals on crystals with a gap, this method's works of separation did worse than predicting no change. They are those of ideal, clean faces, and can be many times the measured ones, above all on diamond, SiC and nitrides. Our DFT code often warns that a k-mesh, which is shifted off Γ, lacks the crystal's symmetry. For 107 bulk crystals with that warning, the HSE06 gaps were within 0.1 eV of VASP's. Its effect on the slabs is untested.", "warnings": ["Nothing tests how far the two crystals would react in time, or whether this interface could be grown. Other faces, endings or oxygen contents can give very different values."], "caution": "Some of these results are doubtful; see the notes after them.", "substrate": {"formula": "BP", "space_group": "F-43m", "lattice_lengths_A": [4.527, 4.527, 4.527], "face": "(110)", "cells_in_the_ending": 1, "outer_planes_before_relaxing": "BP, BP at 1.6 Å", "on_the_relaxed_bare_face": "each element's outermost atom lies at a depth of 0.0 Å for P and 0.5 Å for B", "hse06_gap_eV": 1.95, "r2scan_rvv10_gap_without_spin_orbit_coupling_eV": 1.38, "spin_orbit_coupling_included": false, "bare_ionisation_energy_eV": 6.09, "bare_electron_affinity_eV": 4.14}, "film": {"formula": "MoTe2", "space_group": "P2_1/m", "lattice_lengths_A": [6.331, 3.497, 14.167], "face": "(001)", "cells_in_the_ending": 1, "outer_planes_before_relaxing": "Te, Te at 0.6 Å, Mo₂ at 2.1 Å", "on_the_relaxed_bare_face": "each element's outermost atom lies at a depth of 0.0 Å for Te and 2.0 Å for Mo", "note": "The lattice lengths are the unstrained crystal's, and the bare levels the strained film's.", "bare_work_function_eV": 4.62}, "fit": "4 cells of MoTe₂(001) on 6 of BP(110), with [100] along [1-10], in 86.9 Å² and 216 atoms; the film is strained by +1.1% and −2.9% in the plane and +1.7% along its normal", "values": {"electron_barrier_eV": 0.95, "hole_barrier_eV": 1.0, "work_of_separation_J_per_m2": 0.32, "shortest_distance_across_A": 3.5, "interface_dipole_eV": -0.47}, "standard_errors": {"interface_dipole_eV": 0.01}, "definitions": {"electron_barrier_eV": "The substrate's conduction edge less the Fermi level.", "hole_barrier_eV": "The Fermi level less the substrate's valence edge.", "work_of_separation_J_per_m2": "The energy to part the interface into two relaxed slabs, with the film still strained.", "shortest_distance_across_A": "The shortest distance between an atom of the substrate and one of the film.", "interface_dipole_eV": "How far joining raises the film's levels against the substrate's, from where a common vacuum level puts them.", "standard_errors": "Rough allowances for tied endings, a field in a slab, charge in r²SCAN's bands or a semimetal's gap on the k-mesh. They aren't statistical, and leave out the method's own error."}, "search": ["the learned potential PET-MAD, with D3's dispersion, relaxed 32 placings of 2 pairs of endings, and has a work of separation of 0.37 J/m² for this one", "BP ends, before relaxing and in one cell of its face, in BP, BP at 1.6 Å", "MoTe₂ ends, before relaxing and in one cell of its face, in Te, Te at 0.6 Å, Mo₂ at 2.1 Å"], "other_endings": ["in the same DFT with MoTe₂ ending in another arrangement of the same planes, which ranks 0.00 J/m² behind: electron barrier 0.96 eV, hole barrier 0.99 eV, dipole −0.46 eV and work of separation 0.32 J/m², with a bare work function of 4.63 eV for MoTe₂ and Te–P nearest across (its joined cell's furthest atom, of B, moved 0.42 Å; less sure, for states deep in a bare slab's gap)", "another pair of endings ties with the first, in this ranking or in the potential's alone, so its values could have come first"], "bonding": "shortest distance across 3.50 Å (Te–P, the film's atom first); contacts within 1.17 times their covalent radii and 0.7 Å of both atoms' shortest: none", "structure": {"cell_A": [[6.402, 0.0, 0.0], [0.0, 13.581, 0.0], [0.0, 0.0, 50.4]], "symbols": "B P B P B P B P B P B P B P B P B P B P B P B P B P B P B P B P B P B P B P B P B P B P B P B P B P B P B P B P B P B P B P B P B P B P B P B P B P B P B P B P B P B P B P B P B P B P B P B P B P B P B P B P B P B P B P B P B P B P B P B P B P B P B P B P B P B P B P B P B P B P B P B P B P B P B P B P B P B P B P B P B P B P B P B P Te Te Mo Mo Te Te Te Te Mo Mo Te Te Te Te Mo Mo Te Te Te Te Mo Mo Te Te Te Te Mo Mo Te Te Te Te Mo Mo Te Te Te Te Mo Mo Te Te Te Te Mo Mo Te Te", "substrate_atoms": 168, "positions_from_the_learned_potential_A": [[1.6, 2.03, 8.09], [0.0, 1.09, 7.62], [0.0, 0.0, 9.34], [1.6, 3.43, 9.36], [1.6, 2.26, 10.97], [0.0, 1.13, 10.96], [0.0, 0.0, 12.57], [1.6, 3.4, 12.57], [1.6, 2.26, 14.17], [0.0, 1.13, 14.17], [0.0, 0.0, 15.77], [1.6, 3.4, 15.77], [1.6, 2.26, 17.37], [0.0, 1.13, 17.37], [0.0, 0.0, 18.97], [1.6, 3.4, 18.97], [1.6, 2.26, 20.57], [0.0, 1.13, 20.57], [0.0, 0.0, 22.17], [1.6, 3.4, 22.17], [1.6, 2.27, 23.77], [6.4, 1.13, 23.77], [6.4, 13.58, 25.36], [1.6, 3.4, 25.37], [1.6, 2.27, 26.99], [6.4, 1.16, 26.98], [6.4, 13.35, 28.27], [1.6, 3.37, 28.68], [1.6, 6.56, 8.09], [0.0, 5.61, 7.62], [0.0, 4.53, 9.34], [1.6, 7.95, 9.36], [1.6, 6.79, 10.97], [0.0, 5.66, 10.96], [0.0, 4.53, 12.57], [1.6, 7.92, 12.57], [1.6, 6.79, 14.17], [0.0, 5.66, 14.17], [0.0, 4.53, 15.77], [1.6, 7.92, 15.77], [1.6, 6.79, 17.37], [0.0, 5.66, 17.37], [0.0, 4.53, 18.97], [1.6, 7.92, 18.97], [1.6, 6.79, 20.57], [0.0, 5.66, 20.57], [0.0, 4.53, 22.17], [1.6, 7.92, 22.17], [1.6, 6.79, 23.77], [6.4, 5.66, 23.77], [6.4, 4.53, 25.36], [1.6, 7.92, 25.37], [1.6, 6.8, 26.99], [6.4, 5.69, 26.97], [6.4, 4.31, 28.26], [1.59, 7.89, 28.69], [1.6, 11.08, 8.09], [0.0, 10.14, 7.62], [0.0, 9.06, 9.34], [1.6, 12.48, 9.36], [1.6, 11.32, 10.97], [0.0, 10.18, 10.96], [0.0, 9.05, 12.57], [1.6, 12.45, 12.57], [1.6, 11.32, 14.17], [0.0, 10.19, 14.17], [0.0, 9.05, 15.77], [1.6, 12.45, 15.77], [1.6, 11.32, 17.37], [0.0, 10.19, 17.37], [0.0, 9.05, 18.97], [1.6, 12.45, 18.97], [1.6, 11.32, 20.57], [0.0, 10.19, 20.57], [0.0, 9.05, 22.17], [1.6, 12.45, 22.17], [1.6, 11.32, 23.77], [6.4, 10.19, 23.76], [6.4, 9.05, 25.36], [1.6, 12.45, 25.37], [1.6, 11.32, 26.98], [6.4, 10.21, 26.97], [6.4, 8.84, 28.27], [1.6, 12.4, 28.68], [4.8, 2.03, 8.09], [3.2, 1.09, 7.62], [3.2, 0.0, 9.34], [4.8, 3.43, 9.36], [4.8, 2.26, 10.97], [3.2, 1.13, 10.96], [3.2, 0.0, 12.57], [4.8, 3.4, 12.57], [4.8, 2.26, 14.17], [3.2, 1.13, 14.17], [3.2, 0.0, 15.77], [4.8, 3.4, 15.77], [4.8, 2.26, 17.37], [3.2, 1.13, 17.37], [3.2, 0.0, 18.97], [4.8, 3.4, 18.97], [4.8, 2.26, 20.57], [3.2, 1.13, 20.57], [3.2, 0.0, 22.17], [4.8, 3.4, 22.17], [4.8, 2.26, 23.77], [3.2, 1.14, 23.76], [3.2, 13.58, 25.36], [4.8, 3.4, 25.37], [4.8, 2.27, 26.99], [3.2, 1.16, 26.97], [3.2, 13.35, 28.24], [4.8, 3.37, 28.68], [4.8, 6.56, 8.09], [3.2, 5.61, 7.62], [3.2, 4.53, 9.34], [4.8, 7.95, 9.36], [4.8, 6.79, 10.97], [3.2, 5.66, 10.96], [3.2, 4.53, 12.57], [4.8, 7.92, 12.57], [4.8, 6.79, 14.17], [3.2, 5.66, 14.17], [3.2, 4.53, 15.77], [4.8, 7.92, 15.77], [4.8, 6.79, 17.37], [3.2, 5.66, 17.37], [3.2, 4.53, 18.97], [4.8, 7.92, 18.97], [4.8, 6.79, 20.57], [3.2, 5.66, 20.57], [3.2, 4.53, 22.17], [4.8, 7.92, 22.17], [4.8, 6.79, 23.77], [3.2, 5.66, 23.76], [3.2, 4.53, 25.36], [4.8, 7.92, 25.37], [4.8, 6.8, 26.98], [3.2, 5.7, 26.97], [3.2, 4.31, 28.25], [4.81, 7.88, 28.69], [4.8, 11.08, 8.09], [3.2, 10.14, 7.62], [3.2, 9.06, 9.34], [4.8, 12.48, 9.36], [4.8, 11.32, 10.97], [3.2, 10.18, 10.96], [3.2, 9.05, 12.57], [4.8, 12.45, 12.57], [4.8, 11.32, 14.17], [3.2, 10.19, 14.17], [3.2, 9.05, 15.77], [4.8, 12.45, 15.77], [4.8, 11.32, 17.37], [3.2, 10.19, 17.37], [3.2, 9.05, 18.97], [4.8, 12.45, 18.97], [4.8, 11.32, 20.57], [3.2, 10.19, 20.57], [3.2, 9.05, 22.17], [4.8, 12.45, 22.17], [4.8, 11.32, 23.77], [3.2, 10.19, 23.77], [3.2, 9.05, 25.36], [4.8, 12.45, 25.37], [4.8, 11.32, 26.98], [3.2, 10.21, 26.97], [3.2, 8.83, 28.27], [4.8, 12.4, 28.68], [5.71, 2.9, 42.78], [2.5, 1.2, 42.2], [0.02, 1.2, 40.82], [4.11, 2.9, 40.62], [1.61, 2.9, 39.26], [4.8, 1.21, 38.65], [2.19, 1.21, 35.8], [5.44, 2.92, 35.18], [1.53, 2.9, 33.82], [3.84, 1.2, 33.66], [6.33, 1.2, 32.24], [3.15, 2.87, 31.68], [5.71, 6.3, 42.78], [2.5, 4.6, 42.2], [0.02, 4.6, 40.82], [4.11, 6.3, 40.62], [1.61, 6.3, 39.26], [4.8, 4.6, 38.65], [2.21, 4.62, 35.75], [5.44, 6.31, 35.11], [1.53, 6.29, 33.75], [3.84, 4.6, 33.59], [6.33, 4.58, 32.2], [3.14, 6.27, 31.58], [5.71, 9.69, 42.78], [2.5, 7.99, 42.2], [0.02, 7.99, 40.82], [4.11, 9.69, 40.62], [1.61, 9.69, 39.26], [4.8, 8.0, 38.65], [2.23, 8.0, 35.7], [5.45, 9.67, 35.11], [1.53, 9.7, 33.75], [3.84, 7.99, 33.53], [6.34, 7.99, 32.18], [3.15, 9.73, 31.58], [5.71, 13.09, 42.78], [2.5, 11.39, 42.2], [0.02, 11.39, 40.82], [4.11, 13.09, 40.62], [1.61, 13.09, 39.26], [4.8, 11.39, 38.65], [2.22, 11.36, 35.75], [5.44, 13.06, 35.18], [1.52, 13.09, 33.82], [3.84, 11.38, 33.59], [6.33, 11.4, 32.2], [3.14, 13.12, 31.69]], "relaxed_positions_A": [[1.6, 2.03, 8.09], [0.0, 1.09, 7.62], [0.0, 0.0, 9.34], [1.6, 3.43, 9.36], [1.6, 2.26, 10.97], [0.0, 1.13, 10.96], [0.0, 0.0, 12.57], [1.6, 3.4, 12.57], [1.6, 2.26, 14.17], [0.0, 1.13, 14.17], [0.0, 0.0, 15.77], [1.6, 3.4, 15.77], [1.6, 2.26, 17.37], [0.0, 1.13, 17.37], [0.0, 0.0, 18.97], [1.6, 3.4, 18.97], [1.6, 2.26, 20.57], [0.0, 1.13, 20.57], [0.0, 0.0, 22.17], [1.6, 3.4, 22.17], [1.6, 2.27, 23.77], [6.4, 1.14, 23.77], [6.4, 13.57, 25.36], [1.6, 3.39, 25.38], [1.6, 2.25, 26.98], [6.4, 1.14, 26.98], [6.4, 13.32, 28.26], [1.59, 3.33, 28.69], [1.6, 6.56, 8.09], [0.0, 5.61, 7.62], [0.0, 4.53, 9.34], [1.6, 7.95, 9.36], [1.6, 6.79, 10.97], [0.0, 5.66, 10.96], [0.0, 4.53, 12.57], [1.6, 7.92, 12.57], [1.6, 6.79, 14.17], [0.0, 5.66, 14.17], [0.0, 4.53, 15.77], [1.6, 7.92, 15.77], [1.6, 6.79, 17.37], [0.0, 5.66, 17.37], [0.0, 4.53, 18.97], [1.6, 7.92, 18.97], [1.6, 6.79, 20.57], [0.0, 5.66, 20.57], [0.0, 4.53, 22.17], [1.6, 7.92, 22.17], [1.6, 6.79, 23.77], [6.4, 5.66, 23.77], [6.4, 4.52, 25.36], [1.6, 7.92, 25.38], [1.6, 6.79, 26.98], [6.4, 5.69, 26.98], [6.4, 4.29, 28.25], [1.6, 7.86, 28.7], [1.6, 11.08, 8.09], [0.0, 10.14, 7.62], [0.0, 9.06, 9.34], [1.6, 12.48, 9.36], [1.6, 11.32, 10.97], [0.0, 10.18, 10.96], [0.0, 9.05, 12.57], [1.6, 12.45, 12.57], [1.6, 11.32, 14.17], [0.0, 10.19, 14.17], [0.0, 9.05, 15.77], [1.6, 12.45, 15.77], [1.6, 11.32, 17.37], [0.0, 10.19, 17.37], [0.0, 9.05, 18.97], [1.6, 12.45, 18.97], [1.6, 11.32, 20.57], [0.0, 10.19, 20.57], [0.0, 9.05, 22.17], [1.6, 12.45, 22.17], [1.6, 11.32, 23.77], [6.4, 10.19, 23.77], [6.4, 9.05, 25.36], [1.6, 12.45, 25.38], [1.6, 11.31, 26.97], [6.4, 10.21, 26.97], [6.4, 8.81, 28.24], [1.6, 12.37, 28.71], [4.8, 2.03, 8.09], [3.2, 1.09, 7.62], [3.2, 0.0, 9.34], [4.8, 3.43, 9.36], [4.8, 2.26, 10.97], [3.2, 1.13, 10.96], [3.2, 0.0, 12.57], [4.8, 3.4, 12.57], [4.8, 2.26, 14.17], [3.2, 1.13, 14.17], [3.2, 0.0, 15.77], [4.8, 3.4, 15.77], [4.8, 2.26, 17.37], [3.2, 1.13, 17.37], [3.2, 0.0, 18.97], [4.8, 3.4, 18.97], [4.8, 2.26, 20.57], [3.2, 1.13, 20.57], [3.2, 0.0, 22.17], [4.8, 3.4, 22.17], [4.8, 2.27, 23.77], [3.2, 1.14, 23.77], [3.2, 13.57, 25.36], [4.8, 3.39, 25.38], [4.8, 2.25, 26.98], [3.2, 1.15, 26.97], [3.2, 13.32, 28.24], [4.81, 3.34, 28.7], [4.8, 6.56, 8.09], [3.2, 5.61, 7.62], [3.2, 4.53, 9.34], [4.8, 7.95, 9.36], [4.8, 6.79, 10.97], [3.2, 5.66, 10.96], [3.2, 4.53, 12.57], [4.8, 7.92, 12.57], [4.8, 6.79, 14.17], [3.2, 5.66, 14.17], [3.2, 4.53, 15.77], [4.8, 7.92, 15.77], [4.8, 6.79, 17.37], [3.2, 5.66, 17.37], [3.2, 4.53, 18.97], [4.8, 7.92, 18.97], [4.8, 6.79, 20.57], [3.2, 5.66, 20.57], [3.2, 4.53, 22.17], [4.8, 7.92, 22.17], [4.8, 6.79, 23.77], [3.2, 5.66, 23.77], [3.2, 4.52, 25.36], [4.8, 7.92, 25.38], [4.8, 6.79, 26.98], [3.2, 5.68, 26.98], [3.2, 4.28, 28.24], [4.81, 7.86, 28.7], [4.8, 11.08, 8.09], [3.2, 10.14, 7.62], [3.2, 9.06, 9.34], [4.8, 12.48, 9.36], [4.8, 11.32, 10.97], [3.2, 10.18, 10.96], [3.2, 9.05, 12.57], [4.8, 12.45, 12.57], [4.8, 11.32, 14.17], [3.2, 10.19, 14.17], [3.2, 9.05, 15.77], [4.8, 12.45, 15.77], [4.8, 11.32, 17.37], [3.2, 10.19, 17.37], [3.2, 9.05, 18.97], [4.8, 12.45, 18.97], [4.8, 11.32, 20.57], [3.2, 10.19, 20.57], [3.2, 9.05, 22.17], [4.8, 12.45, 22.17], [4.8, 11.32, 23.77], [3.2, 10.19, 23.77], [3.2, 9.05, 25.36], [4.8, 12.45, 25.37], [4.8, 11.31, 26.97], [3.2, 10.21, 26.98], [3.2, 8.81, 28.25], [4.8, 12.37, 28.71], [5.79, 2.9, 43.01], [2.58, 1.2, 42.42], [0.09, 1.2, 41.04], [4.19, 2.9, 40.84], [1.69, 2.89, 39.48], [4.88, 1.2, 38.88], [2.16, 1.2, 35.87], [5.44, 2.91, 35.29], [1.51, 2.9, 33.9], [3.84, 1.2, 33.75], [6.31, 1.2, 32.3], [3.17, 2.88, 31.78], [5.79, 6.29, 43.01], [2.58, 4.59, 42.42], [0.09, 4.59, 41.04], [4.19, 6.29, 40.84], [1.69, 6.29, 39.48], [4.88, 4.6, 38.88], [2.17, 4.62, 35.84], [5.45, 6.32, 35.22], [1.52, 6.29, 33.83], [3.84, 4.6, 33.7], [6.32, 4.58, 32.28], [3.18, 6.25, 31.69], [5.79, 9.69, 43.01], [2.58, 7.99, 42.42], [0.09, 7.99, 41.04], [4.19, 9.69, 40.84], [1.69, 9.68, 39.48], [4.88, 7.99, 38.88], [2.2, 7.99, 35.79], [5.45, 9.67, 35.21], [1.52, 9.69, 33.82], [3.84, 7.99, 33.63], [6.32, 7.99, 32.25], [3.18, 9.71, 31.67], [5.79, 13.08, 43.01], [2.58, 11.38, 42.42], [0.09, 11.38, 41.04], [4.19, 13.08, 40.84], [1.69, 13.08, 39.48], [4.88, 11.39, 38.88], [2.19, 11.36, 35.82], [5.44, 13.06, 35.27], [1.51, 13.09, 33.88], [3.84, 11.38, 33.67], [6.32, 11.4, 32.27], [3.17, 13.13, 31.76]], "largest_force_eV_per_A": 0.051}, "notes_on_the_results": {"warnings": ["Alone, the slab of BP has states deep in its gap, as a face that isn't fully reconstructed does. Its bare levels, the dipole and the work may therefore be far from a real surface's, and so may the line-up where the crystals hardly bond.", "MoTe₂ has few states at its Fermi level, which its faces, strain or doping can therefore move, and it's calculated without spin–orbit coupling."]}, "run_times": ["structure search with the learned potential PET-MAD and D3 (216 atoms): 726 s on 16 vCPUs (AMD EPYC).", "r²SCAN+rVV10 potentials and edges of a bulk crystal in our DFT code (2 atoms): 6 s on 16 vCPUs (Intel Xeon).", "HSE06 band edges of a bulk crystal in our DFT code (2 atoms): 7 s on 16 vCPUs (Intel Xeon).", "r²SCAN+rVV10 relaxation of a slab in our DFT code, 5 runs (48 to 216 atoms): 85 to 1,322 s each on 16 vCPUs (AMD EPYC, Intel Xeon).", "r²SCAN+rVV10 single point of a slab in our DFT code, 2 runs (216 atoms): 394 to 405 s each on 60 vCPUs (AMD EPYC).", "r²SCAN+rVV10 single point of a slab in our DFT code, 3 runs (48 to 168 atoms): 119 to 534 s each on 16 vCPUs (Intel Xeon)."]}